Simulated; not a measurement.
{"film": "amorphous Ga₂O₃", "defect": "an oxygen vacancy", "series": "Oxygen vacancies in amorphous Ga₂O₃, from site to site", "method": "Plane-wave PAW DFT in our DFT code, at the one k-point (¼, ¼, ¼) and at the film's own fixed lattice. r²SCAN found the structures, with the middle of a smooth cutoff at 330 eV in the searches and then at 540 eV. HSE06, DD-PBE0 and HISS are single points at those structures, at 510 eV. DD-PBE0 has 1/ε∞ = 0.307 of exact exchange, by the film's calculated ε∞, and HISS is a double range-separated hybrid. An even number of electrons was relaxed without spin, and then tested for a lower magnetic state in r²SCAN, but in the hybrids only at saddles with a narrow gap. \"HSE06, relaxed\" is no single point, but has each structure converged again in HSE06. At each charge DFT relaxed starting structures about the site, and for a full shell that stayed there a learned potential proposed more. The lowest form at the site was taken, which needn't be the lowest in the cell. Where hops were searched, it then settled, step by step, into any lower minimum that it reaches with its electrons kept, either over less than 0.2 eV or, if that minimum is no hop away, by a way no higher than its lowest hop. Values are for the settled form unless they say otherwise. A vacancy lies at that O site of the perfect film which is left over when all O are matched to those by the least movement, so it can move while trapped electrons stay on some of the same metals. An ionised one often settles at another site, and its main level then includes that move. Annealing, which wasn't done, would let an ionised one find lower sites and the glass close up further about it, and so raise its levels. A hop moves an O or H by over 1.5 Å to another site, or changes what an H is bonded to. It keeps any trapped electrons at every minimum and saddle on its way, and in r²SCAN has a barrier back of at least 0.15 eV. Its barrier is r²SCAN's highest saddle over the start, with no zero-point energy or correction for images. Where it has several, those within 0.1 eV of that one were tested too, and some lower ones, as where its prefactor is large. Its rate adds the waiting time over any of them that lengthens the wait by a quarter or more in some method. An untested one may still be the slowest. A rate is along that one way, and counts no time in any minimum but the start. A hop's end may fall further. A single hop may be undone, so these aren't the activation energies of diffusion. Climbing-image nudged elastic bands (NEBs) ran towards the likeliest neighbouring minima. A saddle was sought at each hump, and any that converged was relaxed down both sides, until saddles, or NEBs with no hump, joined the two ends, or a few rounds had run. The lowest hops found are given, with each sort of end in turn. Rates are from harmonic transition-state theory with quantum modes and no thermal expansion, times Skodje and Truhlar's tunnelling factor for a parabolic barrier. A prefactor is one saddle's rate divided by exp(−barrier/kT), so it includes the zero-point energy, which the barrier leaves out. Every method's rate has r²SCAN's prefactor, in which any other mode within 15 cm⁻¹ of zero counts as 15. The modes are the whole cell's, at the lower cutoff. Structures and charges are r²SCAN's. In, Ga and Zn count as bonded to O within 2.65, 2.35 and 2.5 Å, and to H within 2.45, 2.2 and 2.25. A bond to O is broken or made if it passes that by 0.15 Å on both sides. Coordinates are in Å from the O, the vacant site, the H or the middle of two H.", "film's_making": "The film is modelled by 8 cubic, periodic and stoichiometric cells of 180 atoms, with no surface and no hydrogen of their own. A learned potential cooled each from a melt, at 10 K/ps from 1,900 to 700 K, at no pressure. r²SCAN relaxed the cells to zero pressure, though a cube keeps a shear stress of about 1 GPa, and aged them: it put a vacancy (neutral, and +2) or a proton at each O, or a hydride beside each metal atom, relaxed, undid that and relaxed again, and kept any form that was over 0.04 eV lower with no O–O or metal–metal bond. A wider search can still find lower ones. A sputtered or ALD film isn't made so, and its structure may differ.", "known_errors": "At 34 sites r²SCAN's search was repeated with twice the effort and another seed. Of their 50 lowest barriers, 37 stayed within 0.05 eV. The rest moved by a median of 24%, and three several-fold, mostly as the defect began in another form. At the full cutoff and with opposite finite differences, 12 hops' r²SCAN prefactors moved by 0.08 of a decade (root mean square; 20%), but the harmonic approximation itself wasn't tested. Converged again in cells eight times as large, in r²SCAN at the lower cutoff, 61 barriers moved by 0.10 eV (root mean square; 12% of their mean), and most where the defect rearranges the film widely. Nine more had saddles whose filled level lay over r²SCAN's conduction edge or within 0.3 eV of it, and at least four of those ionised. Even with their electrons kept at the defect, the nine fell by 25% on average (17% in HSE06 at those structures), and two by over 75%. At the same structures, 31 r²SCAN barriers differed in VASP by 0.05 eV (root mean square; 6%). Against the RPA at the same structures, 36 barriers of defects with H were on average 12% lower in r²SCAN, and 7 to 8% in HSE06 and DD-PBE0, while HISS's scattered by 12%. For 24 of bare vacancies, the root mean square difference was 5% in HSE06 and DD-PBE0, 10% in r²SCAN and 14% in HISS. ", "lab_check": "We found no measured barrier or rate that is known to be this defect's, so these values are unchecked. Models of films' anneals and transistors' drift that were built on like calculations have missed their tests against measurements.", "cell": {"atoms": "Ga72 O108", "side_Å": 12.87, "film's_density_g/cm³": 5.26}, "site": "cell 5, site 116 (Ga3), an O that was chosen at random, apart from its cell's others", "charges": [{"charge": "+2", "start": {"vacant_O_site_in_the_perfect_film,_which_isn't_the_chosen_one": {"its_metals_(and_how_many_O_each_has)": "Ga at 1.82 Å (4 O), Ga at 1.91 Å (4 O), Ga at 2.00 Å (5 O)", "Bader_charge_e": -1.32, "electron's_potential_energy_over_the_mean_at_O_eV": 0.41}}, "search": "40 relaxations at neighbouring places, 106 NEBs and 122 saddles, after pooling with another search in this cell", "hops": [{"hop": "the vacancy moves", "saddles_on_the_way": 1, "film's_change": {"furthest_move": "O by 1.63 Å", "move_over_0.5_Å": "2 O", "bonds_broken": "2 Ga–O", "bonds_made": "2 Ga–O"}, "saddle": {"its_unstable_mode_moves_most": "O", "moving_O's_metals": "Ga at 1.75 Å (4 O), Ga at 1.80 Å (4 O)", "atoms_within_3.5_Å_of_the_moving_O_xyz": "O 0.00 0.00 0.00; Ga 1.16 1.18 -0.59; Ga -0.88 -1.36 0.80; Ga -0.32 1.46 1.87; O -0.77 -0.37 2.37; O -2.54 -0.78 0.18; O 1.05 2.36 0.90; O 2.90 0.45 -0.72; O 1.16 1.77 -2.37; O -2.08 2.00 1.68; O -1.85 2.69 -1.06; Ga -3.13 0.48 1.34; O -0.64 -3.14 1.35; O 2.19 -2.57 0.85", "imaginary_wavenumber_cm⁻¹": 140}, "end": {"metals_about_the_emptied_site": "Ga2"}, "end_over_the_start_eV": {"r²SCAN": 0.4, "HSE06": 0.39, "DD-PBE0": 0.36, "HISS": 0.35, "HSE06, relaxed": 0.4}, "barrier_eV": {"r²SCAN": 0.59, "HSE06": 0.59, "DD-PBE0": 0.56, "HISS": 0.56, "HSE06, relaxed": 0.59}, "barrier's_range_across_methods": {"eV": 0.03, "percent_of_their_mean": 5}, "repeats": [{"method": "r²SCAN in VASP 6.6.1, with its usual PAW potentials (In_d, Ga_d, Zn, O and H), at 600 eV and at the same k-point and structures. Where a filled level lies within 0.5 eV of the conduction edge, the lower of a singlet and a triplet is taken. A charged cell's PBEsol start warns of BRMIX, as it begins from neutral atoms.", "barrier_eV": 0.59}], "zero-point_change_eV": 0.0, "rates": {"100 °C": {"prefactor_THz": 4.4, "log10_of_the_rate_per_second": {"r²SCAN": 4.7, "HSE06": 4.7, "DD-PBE0": 5.1, "HISS": 5.0, "HSE06, relaxed": 4.7}, "range_in_decades": 0.4}, "250 °C": {"prefactor_THz": 4.6, "log10_of_the_rate_per_second": {"r²SCAN": 7.0, "HSE06": 7.0, "DD-PBE0": 7.3, "HISS": 7.2, "HSE06, relaxed": 7.0}, "range_in_decades": 0.3}, "400 °C": {"prefactor_THz": 4.7, "log10_of_the_rate_per_second": {"r²SCAN": 8.3, "HSE06": 8.3, "DD-PBE0": 8.5, "HISS": 8.5, "HSE06, relaxed": 8.3}, "range_in_decades": 0.2}}}, {"hop": "the vacancy moves", "saddles_on_the_way": 4, "film's_change": {"furthest_move": "Ga by 1.78 Å", "move_over_0.5_Å": "3 Ga and 5 O", "bonds_broken": "5 Ga–O", "bonds_made": "4 Ga–O"}, "saddle": {"its_unstable_mode_moves_most": "O", "moving_O's_metals": "Ga at 1.72 Å (4 O), Ga at 1.75 Å (4 O)", "atoms_within_3.5_Å_of_the_moving_O_xyz": "O 0.00 0.00 0.00; Ga -0.66 1.42 0.72; Ga 1.15 -1.11 -0.72; O -0.24 -1.87 -1.75; O -1.83 0.96 2.07; O -1.78 2.33 -0.49; O -2.84 -0.97 -0.11; O 2.49 -0.42 -1.69; Ga -1.00 -0.54 -2.82; O 1.71 -2.49 0.47; O 0.38 2.94 0.85; O 2.82 0.85 0.98; O -1.20 -2.39 1.58", "imaginary_wavenumber_cm⁻¹": 122}, "end": {"metals_about_the_emptied_site": "Ga3"}, "end_over_the_start_eV": {"r²SCAN": 0.58, "HSE06": 0.58, "DD-PBE0": 0.59, "HISS": 0.6, "HSE06, relaxed": 0.59}, "barrier_eV": {"r²SCAN": 0.75, "HSE06": 0.74, "DD-PBE0": 0.73, "HISS": 0.7, "HSE06, relaxed": 0.75}, "barrier's_range_across_methods": {"eV": 0.05, "percent_of_their_mean": 7}, "zero-point_change_eV": -0.01, "other_saddles_that_slow_it": [{"over_r²SCAN's_highest_eV": {"r²SCAN": -0.04, "HSE06": -0.02, "DD-PBE0": 0.02, "HISS": 0.1}, "imaginary_wavenumber_cm⁻¹": 98, "zero-point_change_eV": -0.02, "prefactor_THz": {"100 °C": 24.0, "250 °C": 24.0, "400 °C": 24.0}}, {"over_r²SCAN's_highest_eV": {"r²SCAN": -0.14, "HSE06": -0.09, "DD-PBE0": -0.05, "HISS": 0.03}, "imaginary_wavenumber_cm⁻¹": 108, "zero-point_change_eV": -0.03, "prefactor_THz": {"100 °C": 45.0, "250 °C": 43.0, "400 °C": 42.0}}], "rates": {"100 °C": {"prefactor_THz": 35.0, "log10_of_the_rate_per_second": {"r²SCAN": 3.3, "HSE06": 3.3, "DD-PBE0": 3.1, "HISS": 2.5, "HSE06, relaxed": 3.2}, "range_in_decades": 0.7}, "250 °C": {"prefactor_THz": 39.0, "log10_of_the_rate_per_second": {"r²SCAN": 6.1, "HSE06": 6.1, "DD-PBE0": 6.0, "HISS": 5.6, "HSE06, relaxed": 6.1}, "range_in_decades": 0.5}, "400 °C": {"prefactor_THz": 41.0, "log10_of_the_rate_per_second": {"r²SCAN": 7.7, "HSE06": 7.7, "DD-PBE0": 7.6, "HISS": 7.3, "HSE06, relaxed": 7.6}, "range_in_decades": 0.4}}, "notes": ["Its rates count the other saddles given too, while the barrier and the prefactor beside them are those of r²SCAN's highest alone. A height over it is from single points at both saddles, as the search left them, with spin tested only at a narrow gap. Relaxed HSE06 takes HSE06's."]}, {"hop": "the vacancy moves", "saddles_on_the_way": 4, "film's_change": {"furthest_move": "O by 2.96 Å", "move_over_0.5_Å": "8 O and 4 Ga", "bonds_broken": "7 Ga–O", "bonds_made": "7 Ga–O"}, "saddle": {"its_unstable_mode_moves_most": "O", "moving_O's_metals": "Ga at 1.82 Å (4 O), Ga at 1.84 Å (4 O)", "atoms_within_3.5_Å_of_the_moving_O_xyz": "O 0.00 0.00 0.00; Ga -0.96 -1.33 0.80; Ga -0.46 0.42 -1.73; Ga 0.90 1.78 1.70; O 1.27 2.34 -0.10; O -0.04 -2.74 -0.04; Ga 1.70 -2.15 -0.70; O -0.43 -1.41 2.58; Ga 2.11 1.46 -1.53; O 2.84 -0.35 -0.95; O 0.91 1.00 -2.75; O -2.76 -1.18 0.78; O -1.74 -0.66 -2.51; O -1.79 1.73 -1.92; O -0.58 1.48 2.80; O 2.32 0.69 2.19; O 2.40 -2.00 1.22; Ga 3.37 -0.06 0.85", "imaginary_wavenumber_cm⁻¹": 86}, "end": {"metals_about_the_emptied_site": "Ga3"}, "end_over_the_start_eV": {"r²SCAN": 1.36, "HSE06": 1.42, "DD-PBE0": 1.44, "HISS": 1.5, "HSE06, relaxed": 1.42}, "barrier_eV": {"r²SCAN": 1.98, "HSE06": 2.02, "DD-PBE0": 2.1, "HISS": 2.2, "HSE06, relaxed": 2.03}, "barrier's_range_across_methods": {"eV": 0.22, "percent_of_their_mean": 11}, "zero-point_change_eV": -0.09, "rates": {"100 °C": {"prefactor_THz": 5500.0, "log10_of_the_rate_per_second": {"r²SCAN": -11.0, "HSE06": -11.6, "DD-PBE0": -12.6, "HISS": -14.0, "HSE06, relaxed": -11.7}, "range_in_decades": 3.0}, "250 °C": {"prefactor_THz": 4500.0, "log10_of_the_rate_per_second": {"r²SCAN": -3.4, "HSE06": -3.8, "DD-PBE0": -4.5, "HISS": -5.5, "HSE06, relaxed": -3.9}, "range_in_decades": 2.1}, "400 °C": {"prefactor_THz": 4200.0, "log10_of_the_rate_per_second": {"r²SCAN": 0.8, "HSE06": 0.5, "DD-PBE0": -0.1, "HISS": -0.8, "HSE06, relaxed": 0.4}, "range_in_decades": 1.6}}, "notes": ["Its prefactor is unusually large, as the modes are much softer at the saddle. The harmonic rate may be too high, or another of its saddles may limit it."]}]}, {"charge": "0", "start": {"vacant_O_site_in_the_perfect_film,_which_isn't_the_chosen_one": {"its_metals_(and_how_many_O_each_has)": "Ga at 1.84 Å (5 O), Ga at 1.93 Å (5 O), Ga at 1.94 Å (5 O)", "Bader_charge_e": -1.33, "electron's_potential_energy_over_the_mean_at_O_eV": 0.54}, "trapped_electrons": {"of_the_highest_filled_level": "Ga with 3 O has 21% (and gains 0.73 e), Ga with 3 O has 17% (and gains 0.51 e)", "closest_of_those_metals": "Ga–Ga at 2.45 Å, against 3.38 in the perfect film"}}, "search": "23 relaxations at neighbouring places, 47 NEBs and 56 saddles", "ionising": "It can give electrons to the conduction band. In r²SCAN the lowest such way found has its top 0.29 eV over the start. That is only an upper bound, and has no rate, since the band lies well over its true edge at this k-point.", "hops": [{"hop": "the vacancy moves", "saddles_on_the_way": 4, "at_the_highest": "a rearrangement on the way", "film's_change": {"furthest_move": "O by 1.90 Å", "move_over_0.5_Å": "6 O and 3 Ga", "bonds_broken": "8 Ga–O", "bonds_made": "7 Ga–O"}, "saddle": {"its_unstable_mode_moves_most": "O", "moving_O's_metals": "Ga at 1.84 Å (4 O), Ga at 1.90 Å (5 O), Ga at 2.30 Å (4 O)", "atoms_within_3.5_Å_of_the_moving_O_xyz": "O 0.00 0.00 0.00; Ga 0.04 1.84 -0.09; Ga -1.13 -0.92 -1.22; Ga -0.56 -0.48 2.18; Ga 1.75 -0.95 1.35; O -0.17 -2.55 -0.76; O -2.36 0.51 -1.17; O 1.39 2.36 -1.19; O -0.15 2.48 1.70; O -2.23 0.29 2.08; O -2.63 -1.86 -0.35; O -1.40 2.91 -0.54; Ga -3.27 -0.01 0.49; O -0.98 -2.33 2.17; Ga 1.62 -2.74 -1.13; O 2.72 -2.05 0.18; O -1.04 -1.16 -3.06", "imaginary_wavenumber_cm⁻¹": 78}, "end": {"trapped_electrons": {"of_the_highest_filled_level": "Ga with 2 O has 38% (and gains 1.05 e), Ga with 4 O has 7% (and gains 0.19 e)", "closest_of_those_metals": "Ga–Ga at 2.66 Å, against 2.77 in the perfect film"}, "metals_about_the_emptied_site": "Ga3"}, "end_over_the_start_eV": {"r²SCAN": -0.09, "HSE06": -0.08, "DD-PBE0": -0.11, "HISS": -0.17, "HSE06, relaxed": -0.08}, "barrier_eV": {"r²SCAN": 0.29, "HSE06": 0.26, "DD-PBE0": 0.24, "HISS": 0.21, "HSE06, relaxed": 0.26}, "barrier's_range_across_methods": {"eV": 0.09, "percent_of_their_mean": 34}, "repeats": [{"method": "r²SCAN in VASP 6.6.1, with its usual PAW potentials (In_d, Ga_d, Zn, O and H), at 600 eV and at the same k-point and structures. Where a filled level lies within 0.5 eV of the conduction edge, the lower of a singlet and a triplet is taken. A charged cell's PBEsol start warns of BRMIX, as it begins from neutral atoms.", "barrier_eV": 0.34}], "zero-point_change_eV": 0.01, "other_saddles_that_slow_it": [{"over_r²SCAN's_highest_eV": {"r²SCAN": -0.01, "HSE06": -0.02, "DD-PBE0": -0.02, "HISS": -0.06}, "imaginary_wavenumber_cm⁻¹": 62, "zero-point_change_eV": 0.02, "prefactor_THz": {"100 °C": 21.0, "250 °C": 27.0, "400 °C": 30.0}}, {"over_r²SCAN's_highest_eV": {"r²SCAN": -0.01, "HSE06": -0.04, "DD-PBE0": -0.05, "HISS": -0.07}, "imaginary_wavenumber_cm⁻¹": 35, "zero-point_change_eV": 0.03, "prefactor_THz": {"100 °C": 3.4, "250 °C": 4.2, "400 °C": 4.6}}, {"over_r²SCAN's_highest_eV": {"r²SCAN": -0.05, "HSE06": -0.02, "DD-PBE0": 0.0, "HISS": -0.02}, "imaginary_wavenumber_cm⁻¹": 91, "zero-point_change_eV": 0.01, "prefactor_THz": {"100 °C": 5.4, "250 °C": 6.3, "400 °C": 6.8}}], "rates": {"100 °C": {"prefactor_THz": 9.4, "log10_of_the_rate_per_second": {"r²SCAN": 8.5, "HSE06": 9.0, "DD-PBE0": 9.2, "HISS": 9.8, "HSE06, relaxed": 8.9}, "range_in_decades": 1.4}, "250 °C": {"prefactor_THz": 11.0, "log10_of_the_rate_per_second": {"r²SCAN": 9.6, "HSE06": 10.0, "DD-PBE0": 10.1, "HISS": 10.6, "HSE06, relaxed": 10.0}, "range_in_decades": 1.0}, "400 °C": {"prefactor_THz": 11.0, "log10_of_the_rate_per_second": {"r²SCAN": 10.3, "HSE06": 10.5, "DD-PBE0": 10.7, "HISS": 11.0, "HSE06, relaxed": 10.5}, "range_in_decades": 0.8}}, "notes": ["Its rates count the other saddles given too, while the barrier and the prefactor beside them are those of r²SCAN's highest alone. A height over it is from single points at both saddles, as the search left them, with spin tested only at a narrow gap. Relaxed HSE06 takes HSE06's."]}]}], "note_on_the_runs": "A run of rough relaxations has up to four, with the time of all and the steps of the longest.", "run_times": ["rough r²SCAN relaxations of a search, in our DFT code, 23 runs (179 atoms): 93 to 576 s each on 8 vCPUs (AMD EPYC, Intel Xeon).", "rough r²SCAN bands, with their saddles and descents, in our DFT code, 153 runs (179 atoms): 127 to 2,745 s each on 8 vCPUs (AMD EPYC, AMD EPYC 9755, Intel Xeon).", "rough r²SCAN relaxations of a search, in our DFT code, 7 runs (179 atoms): 513 to 1,137 s each on 4 vCPUs (AMD EPYC, Intel Xeon).", "a rough r²SCAN saddle and its descents, in our DFT code, 5 runs (179 atoms): 252 to 602 s each on 4 vCPUs (AMD EPYC, AMD EPYC 9755, Intel Xeon).", "r²SCAN saddle search and single point, in our DFT code, 5 runs (179 atoms): 201 to 463 s each on 8 vCPUs (AMD EPYC, AMD EPYC 9755).", "single points in HSE06, DD-PBE0, HISS, with the search for lower states, in our DFT code, 6 runs (179 atoms): 36 to 55 s each on one H100.", "HSE06 saddle search and single point, in our DFT code, 3 runs (179 atoms): 27 to 36 s each on one H100.", "r²SCAN relaxation and single point, in our DFT code, 4 runs (179 atoms): 160 to 645 s each on 8 vCPUs (AMD EPYC, AMD EPYC 9755, Intel Xeon).", "HSE06 relaxation and single point, in our DFT code, 3 runs (179 atoms): 21 to 31 s each on one H100.", "the whole cell's rough r²SCAN force constants, by finite differences, in our DFT code, 9 runs (179 atoms): 167 to 243 s each on one H100.", "single points in HSE06, DD-PBE0, HISS, with the search for lower states, in our DFT code, 2 runs (179 atoms): 35 to 44 s each on one H200.", "HSE06 saddle search and single point, in our DFT code (179 atoms): 25 s on one H200.", "HSE06 relaxation and single point, in our DFT code (179 atoms): 28 s on one H200.", "the whole cell's rough r²SCAN force constants, by finite differences, in our DFT code, 2 runs (179 atoms): 158 to 192 s each on one H200.", "single points in r²SCAN, HSE06, DD-PBE0, HISS, with the search for lower states, in our DFT code, 7 runs (179 atoms): 37 to 45 s each on one H100."]}